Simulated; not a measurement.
{"formula": "La3Ir2Pt2Si4", "space_group": "Immm", "property": "orbital make-up of the electronic states", "method": {"name": "r²SCAN, with Löwdin's projections of the states", "program": "our DFT code", "known_error": "In our tests on 61 crystals, our DFT code and VASP agreed within 0.05 eV on a centre and 1 point on a share nine times in ten, but another choice of orbitals often changes a share by 10 to 60% of itself, and typically moves a centre by 0.1 eV, or by 0.3 for an early metal's d and 0.7 for a metal's p."}, "notes": ["Our DFT code projects the states on free atoms' orbitals, made orthogonal by Löwdin's method, and our own script averages over energy, so counts and shares are approximate.", "A shell's centre is the mean energy of the middle 80% of its filled states, over all its element's atoms, and its marks are the means around their 10% and 90% points. Its count includes its share of the bonds, so a formally empty shell has one too.", "Energies are from the Fermi level, and states are counted down to −12 eV, or −17 for La 5d and Si 3p. A shell may have gaps between its marks, so its centre is a mean and needn't be a level. Weight in a distant band can pull a mark far out, and the centre too.", "Densities of states are of both spins, and are converged to about 5%, except beside narrow peaks and in dips. Those at the Fermi level are averaged over about 0.1 eV, so beside a steep edge they take in its tail.", "The rest of the states lies in shells that aren't named, such as most elements' outer s, or in no orbital, as between the atoms. Most metals' empty p shells aren't projected on, so their neighbours' counts and shares take in part of that weight.", "The d shell of La is wide enough to take in part of the neighbours' states, so its weight in the filled states and at the Fermi level can be too high.", "The f shell of La is empty in the free atom, so its count is mixed in from other states, and its weight in the filled states and at the Fermi level depends much on the projection.", "These states are calculated without spin–orbit coupling, which would split Ir 5d and Pt 5d."], "structure": {"cell": {"a": 4.199, "b": 4.207, "c": 24.773}, "sites": [["La", "2a", 0, 0, 0], ["La", "4j", 0.5, 0, 0.3541], ["Ir", "4i", 0, 0, 0.2493], ["Pt", "4j", 0.5, 0, 0.1002], ["Si", "4i", 0, 0, 0.4512], ["Si", "4j", 0.5, 0, 0.1997]], "relaxed_in": "r²SCAN", "starting_structure": "a guess, made by putting other elements into another crystal's structure, and relaxing or resizing it with learned potentials"}, "values": {"filled_shells": {"La 5d": {"electrons_per_atom": 2.1, "centre_eV": -2.92, "lower_mark_eV": -7.7, "upper_mark_eV": -0.3}, "La 4f": {"electrons_per_atom": 0.2, "centre_eV": -2.17, "lower_mark_eV": -5.2, "upper_mark_eV": -0.2}, "Ir 5d": {"electrons_per_atom": 8.0, "centre_eV": -3.59, "lower_mark_eV": -6.1, "upper_mark_eV": -1.8}, "Pt 5d": {"electrons_per_atom": 8.9, "centre_eV": -3.79, "lower_mark_eV": -5.2, "upper_mark_eV": -2.2}, "Si 3p": {"electrons_per_atom": 2.9, "centre_eV": -3.54, "lower_mark_eV": -6.6, "upper_mark_eV": -0.7}}, "states_at_the_fermi_level_per_eV_per_atom": 0.6, "mean_states_per_eV_per_atom_in_ranges_from_the_fermi_level": {"−1.5 to 0 eV": 0.5, "−0.3 to 0 eV": 0.53, "0 to 0.3 eV": 0.54, "0 to 1.5 eV": 0.51}, "shares_at_the_fermi_level_percent": {"La 5d": 39, "Si 3p": 29, "Pt 5d": 8, "Ir 5d": 8, "La 4f": 4, "the rest": 11}, "states_at_the_fermi_level_per_eV_per_atom_of_its_element": {"La 5d": 0.86, "La 4f": 0.095, "Ir 5d": 0.26, "Pt 5d": 0.28, "Si 3p": 0.47}}, "ground_state": {"method": "r²SCAN", "program": "our DFT code", "energy_above_hull_meV_per_atom": 0, "magnetic_order": "none"}, "notes_on_the_results": {"notes": ["Within 1.5 eV of the Fermi level the density of states, per eV and atom and averaged over about 0.1 eV, is highest (0.83) at +0.85 eV. It stays above half of that from −0.47 to +1.13 eV. Within 1.5 eV of the Fermi level it is lowest (0.28) at +1.30 eV."]}, "run_times": {"this_property": ["Our DFT code, r²SCAN single point with density of states (11 atoms, 9×9×9 k-mesh, 16×16×16 k-mesh for the density of states): 53 s on 16 vCPUs (AMD EPYC)."]}}